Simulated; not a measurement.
{"material": "amorphous Si₅₆Mg₃₂Sc₁₂ oxynitride with 28% N", "family": "silicate, aluminate and oxynitride glasses", "design": {"Al": 0, "Mg": 32, "Sr": 0, "La": 0, "Y": 0, "Sc": 12, "Ta": 0, "Ti": 0, "nitrogen": 28}, "nominal_atomic_percent": {"Si": 23.13, "Mg": 13.22, "Sc": 4.96, "O": 42.26, "N": 16.43}, "method": "One small cell of this glass, which a learned potential quenched from the melt. r²SCAN in the DFT code relaxed the atoms without spin, in a cell whose volume the potential had set, and HSE06 was run on the result. A gap lies between a cell's highest filled and lowest empty levels at Γ, so tail and defect states count. The formation energy is from the elements' crystals and O₂ and N₂ molecules, with no correction. The quench is many orders of magnitude faster than any real melt's, and the glass has no hydrogen or pores, so a deposited film may be denser or lighter. This composition may crystallise, unmix or lose nitrogen when it is really melted.", "check_against_measurements": "None of these values has been checked against measurements.", "atoms_in_the_cell": {"Mg": 10, "N": 12, "O": 34, "Sc": 4, "Si": 18}, "shows_crystalline_order": false, "formation_energy_ev_per_atom": -2.488, "r2scan_gap_ev": 3.155, "hse06_gap_ev": 4.191, "relaxation": {"converged": true, "steps": 8, "energy_change_ev": -0.12, "largest_force_left_ev_per_angstrom": 0.065}, "structure_from_the_learned_potential": {"cubic_cell_side_angstrom": 9.864, "positions_angstrom": {"Mg": [[8.217, 5.12, 2.135], [3.153, 9.569, 2.683], [1.156, 1.788, 4.576], [4.567, 2.467, 5.732], [9.399, 9.451, 5.091], [5.01, 6.727, 8.561], [9.259, 7.892, 8.933], [5.71, 5.049, 4.3], [7.821, 2.759, 4.785], [4.236, 1.477, 9.698]], "N": [[2.633, 3.84, 1.924], [8.583, 2.486, 8.261], [7.301, 4.023, 0.59], [3.465, 4.127, 6.441], [0.149, 3.888, 0.516], [0.235, 2.704, 3.01], [0.344, 5.534, 2.712], [1.437, 2.226, 6.724], [7.214, 8.762, 4.942], [2.937, 2.946, 9.059], [0.984, 0.479, 1.205], [5.885, 2.395, 8.908]], "O": [[6.371, 5.161, 8.104], [7.135, 0.307, 7.456], [5.601, 8.102, 7.111], [1.813, 7.875, 3.148], [1.453, 9.636, 5.612], [2.844, 1.522, 3.583], [5.912, 7.308, 0.345], [3.322, 6.846, 7.154], [6.414, 9.214, 2.228], [9.327, 5.984, 8.787], [1.762, 5.994, 5.143], [7.173, 4.001, 3.38], [1.093, 8.099, 0.073], [9.439, 7.432, 4.366], [9.137, 1.499, 5.687], [8.382, 8.157, 0.817], [1.062, 4.404, 7.782], [8.398, 1.73, 1.15], [3.715, 0.654, 6.582], [6.632, 1.345, 3.798], [8.274, 7.805, 7.211], [9.345, 0.108, 3.18], [7.262, 6.03, 5.263], [2.148, 5.514, 9.822], [6.475, 2.561, 6.272], [1.71, 0.059, 8.299], [7.281, 6.885, 2.778], [4.601, 3.431, 3.911], [4.626, 2.087, 1.695], [4.358, 6.366, 4.934], [8.958, 3.978, 6.105], [4.654, 9.272, 4.09], [4.679, 4.761, 0.14], [3.408, 9.636, 0.536]], "Sc": [[8.087, 5.539, 7.102], [6.541, 2.582, 2.137], [4.032, 8.363, 5.874], [0.236, 8.442, 1.912]], "Si": [[8.598, 3.018, 0.061], [7.026, 8.735, 6.747], [7.788, 7.223, 4.346], [3.127, 4.209, 0.295], [3.212, 5.715, 5.944], [1.016, 6.587, 3.838], [3.607, 2.749, 2.819], [6.887, 7.903, 1.404], [1.867, 9.55, 0.015], [6.947, 1.921, 7.698], [9.733, 1.314, 2.12], [2.401, 3.455, 7.551], [0.903, 4.011, 2.142], [6.034, 4.066, 9.306], [2.099, 0.628, 6.839], [6.212, 9.665, 3.785], [9.579, 2.637, 6.828], [0.696, 5.047, 9.23]]}}, "structure_relaxed_by_dft": {"cubic_cell_side_angstrom": 9.864, "positions_angstrom": {"Mg": [[8.209, 5.11, 2.141], [3.15, 9.54, 2.665], [1.178, 1.772, 4.569], [4.567, 2.5, 5.787], [9.394, 9.468, 5.084], [4.993, 6.709, 8.579], [9.289, 7.876, 8.941], [5.678, 5.019, 4.32], [7.87, 2.771, 4.771], [4.241, 1.474, 9.68]], "N": [[2.632, 3.835, 1.933], [8.573, 2.517, 8.244], [7.297, 4.028, 0.586], [3.48, 4.167, 6.518], [0.147, 3.88, 0.522], [0.224, 2.708, 3.03], [0.347, 5.537, 2.703], [1.473, 2.222, 6.702], [7.227, 8.766, 4.946], [2.907, 2.912, 9.09], [0.971, 0.459, 1.202], [5.858, 2.416, 8.864]], "O": [[6.387, 5.18, 8.11], [7.099, 0.344, 7.423], [5.611, 8.096, 7.118], [1.797, 7.876, 3.16], [1.443, 9.632, 5.617], [2.83, 1.491, 3.524], [5.857, 7.337, 0.375], [3.302, 6.894, 7.145], [6.44, 9.23, 2.225], [9.341, 5.971, 8.759], [1.763, 5.992, 5.146], [7.135, 3.995, 3.367], [1.115, 8.089, 0.082], [9.43, 7.426, 4.367], [9.153, 1.515, 5.702], [8.374, 8.104, 0.806], [1.016, 4.33, 7.784], [8.412, 1.743, 1.149], [3.71, 0.635, 6.595], [6.667, 1.346, 3.81], [8.29, 7.853, 7.224], [9.343, 0.112, 3.174], [7.253, 6.025, 5.273], [2.156, 5.493, 9.767], [6.499, 2.626, 6.251], [1.694, 0.036, 8.29], [7.265, 6.879, 2.795], [4.535, 3.423, 3.968], [4.657, 2.127, 1.693], [4.345, 6.357, 4.94], [8.995, 3.995, 6.073], [4.672, 9.271, 4.098], [4.667, 4.772, 0.104], [3.404, 9.642, 0.522]], "Sc": [[8.101, 5.523, 7.1], [6.574, 2.549, 2.126], [4.045, 8.345, 5.889], [0.234, 8.451, 1.909]], "Si": [[8.596, 3.025, 0.05], [7.03, 8.756, 6.74], [7.782, 7.219, 4.355], [3.122, 4.191, 0.301], [3.207, 5.723, 5.962], [1.017, 6.579, 3.841], [3.615, 2.735, 2.822], [6.884, 7.898, 1.406], [1.864, 9.547, 0.009], [6.948, 1.968, 7.676], [9.742, 1.322, 2.125], [2.403, 3.433, 7.576], [0.898, 4.005, 2.144], [6.03, 4.067, 9.301], [2.095, 0.617, 6.837], [6.223, 9.671, 3.784], [9.621, 2.668, 6.832], [0.696, 5.018, 9.222]]}}, "run_times": ["a learned potential's quench at 7 K/ps in LAMMPS, 4 melts to a run, 4 runs (402 atoms): 4,451 to 5,647 s each on 4 vCPUs (AMD EPYC).", "a learned potential's quench of 6 small cells in LAMMPS (82 atoms): 231 s on 4 vCPUs (AMD EPYC).", "r²SCAN relaxation, 6 runs (78 to 82 atoms): 29 to 76 s each on 16 vCPUs (Intel Xeon).", "r²SCAN single point, 6 runs (78 to 82 atoms): 4 to 16 s each on 16 vCPUs (AMD EPYC, Intel Xeon).", "HSE06 single point, 6 runs (78 to 82 atoms): 22 to 38 s each on 16 vCPUs (Intel Xeon)."]}